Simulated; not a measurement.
{"series": "Adsorption of HfI4 on monoclinic HfO₂(-111)", "what_changes": "how the surface is ended", "about": "These values are gathered from the members' own records, and the series may have further members that aren't given here. A pair of members is compared in the methods that have both. The methods disagree on it if two put it in opposite orders, each by more than any stated margin, and it's otherwise too close to tell if one is within that margin. Signs are counted likewise. A percentage is null where the mean size is within the margin. Agreement between methods doesn't show that they're right.", "quantities": [{"quantity": "adsorption energy, in eV", "methods_and_checks": ["Plane-wave PAW DFT, with one adsorbate in a periodic slab's cell. A learned potential proposed the poses, r²SCAN+rVV10 relaxed the best, and the other functionals took its lowest structure, which they relaxed again on metals and left as it was elsewhere, so another form may be lower in them. Each value is for the lowest structure found in which the adsorbate stays whole, counted from the clean slab and the free adsorbate, and is negative for binding. A member that reacted in every start, or in effect in its lowest structure, is missing. Reactions weren't searched for and no barrier was calculated, so a member with no remark on a lower product may be only metastable too. Members can also differ in their cell, as each one's coverage shows, and unlike surfaces in their slab's thickness and in how fully they're ended."], "members": [{"member": "bare monoclinic HfO₂(-111)", "note": "0.8 per nm²; Hf bonded to the surface's O at 1.98 Å; its class is unchecked against measurements", "r²SCAN+rVV10": -3.89, "rev-vdW-DF2": -3.26, "RPBE-D3": -3.07, "HSE06-D3": -4.55, "ωB97M-V": -4.31}, {"member": "fluorinated monoclinic HfO₂(-111), with 18.3 F per nm²", "note": "0.8 per nm²; I bonded to the surface's Hf at 2.96 Å, with 2 Hf–F bonds of the slab opened; counted from a metastable form of the clean slab; the search also met a lower product of a reaction, at -1.49 eV in r²SCAN+rVV10; its class is unchecked against measurements", "r²SCAN+rVV10": -1.0, "rev-vdW-DF2": -0.56, "RPBE-D3": -0.25, "HSE06-D3": -1.39, "ωB97M-V": -1.25}, {"member": "hydroxylated monoclinic HfO₂(-111), with 2.3 terminal OH and 2.3 bridging OH per nm²", "note": "0.8 per nm²; Hf bonded to the surface's O at 1.89 Å, with 1 O–H bond of the slab opened; the search also met a lower product of a reaction, at -3.35 eV in r²SCAN+rVV10; its class is unchecked against measurements", "r²SCAN+rVV10": -2.92, "rev-vdW-DF2": -2.39, "RPBE-D3": -2.38, "HSE06-D3": -3.54, "ωB97M-V": -3.24}], "agreement": {"margin": 0.05, "all methods": {"on_each_member's_sign": {"agree": 3, "disagree": 0}, "on_each_pair's_order": {"agree": 3, "disagree": 0}}, "rev-vdW-DF2 against r²SCAN+rVV10": {"on_each_member's_sign": {"agree": 3, "disagree": 0}, "on_each_pair's_order": {"agree": 3, "disagree": 0}, "mean_difference": 0.533, "mean_absolute_difference_as_percent_of_the_mean_size": 20.5, "mean_absolute_difference_in_changes_between_members_as_percent_of_their_mean_size": 6.6}, "RPBE-D3 against r²SCAN+rVV10": {"on_each_member's_sign": {"agree": 3, "disagree": 0}, "on_each_pair's_order": {"agree": 3, "disagree": 0}, "mean_difference": 0.703, "mean_absolute_difference_as_percent_of_the_mean_size": 27.0, "mean_absolute_difference_in_changes_between_members_as_percent_of_their_mean_size": 9.7}, "HSE06-D3 against r²SCAN+rVV10": {"on_each_member's_sign": {"agree": 3, "disagree": 0}, "on_each_pair's_order": {"agree": 3, "disagree": 0}, "mean_difference": -0.557, "mean_absolute_difference_as_percent_of_the_mean_size": 21.4, "mean_absolute_difference_in_changes_between_members_as_percent_of_their_mean_size": 9.3}, "ωB97M-V against r²SCAN+rVV10": {"on_each_member's_sign": {"agree": 3, "disagree": 0}, "on_each_pair's_order": {"agree": 3, "disagree": 0}, "mean_difference": -0.33, "mean_absolute_difference_as_percent_of_the_mean_size": 12.7, "mean_absolute_difference_in_changes_between_members_as_percent_of_their_mean_size": 5.9}}}]}